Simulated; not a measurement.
{"formula": "Pd5Si3", "space_group": "C2/c", "property": "plasma frequency and Fermi velocity", "method": {"name": "r²SCAN", "program": "The DFT code and BoltzTraP2 26.3.1", "known_error": "In our tests on 28 metals, its plasma frequencies missed the measured ones by 13% in the median and were mostly too high, most of all in the magnets Fe and FeSn, at 1.7 and 2.6 times the measured."}, "notes": ["BoltzTraP2 interpolated the bands from 1910 irreducible k-points. The sums over the Fermi surface are at 300 K, without spin–orbit coupling. The plasma frequency is Drude's, unscreened. All electrons are taken to have one mean free path λ, which isn't calculated. Correlations that make electrons heavier are left out."], "caution": "The crystal's structure or ground state is in some doubt; see the notes after the results.", "structure": {"cell": {"a": 11.597, "b": 7.245, "c": 6.68, "beta": 124.63}, "sites": [["Pd", "4c", 0.25, 0.25, 0], ["Pd", "8f", 0.0745, 0.1648, 0.1405], ["Pd", "8f", 0.1385, 0.4349, 0.5519], ["Si", "4e", 0, 0.6702, 0.25], ["Si", "8f", 0.1853, 0.0982, 0.5767]], "relaxed_in": "r²SCAN", "starting_structure": "a guess, made by putting other elements into another crystal's structure, and relaxing or resizing it with learned potentials"}, "values": {"plasma_frequency_eV": 3.67, "rms_fermi_velocity_1e5_m_per_s": 5.37, "resistivity_times_mean_free_path_1e-16_ohm_m2": 21.1, "lowest_plasma_frequency_eV": 3.0, "highest_plasma_frequency_eV": 4.24, "resistivity_times_mean_free_path_along_best_axis_1e-16_ohm_m2": 16.6, "resistivity_times_mean_free_path_along_worst_axis_1e-16_ohm_m2": 28.0}, "ground_state": {"method": "r²SCAN", "program": "dft", "energy_above_hull_meV_per_atom": 105, "magnetic_order": "none"}, "notes_on_the_results": {"notes": ["The plasma frequency is 4.24 eV at 6° from c, 3.68 at 6° from the normal to the bc plane and 3.00 along b, with a root mean square of 3.67. On their own k-mesh, these sums have 0.26 states per eV and atom at the Fermi level.", "The resistivity times λ is 16.6 × 10⁻¹⁶ Ω m² at 2° from c, 21.6 at 2° from the normal to the bc plane and 28.0 along b, with a harmonic mean of 21.1.", "The remaining notes are on the crystal's structure and ground state.", "Another structure of this formula, one built by analogy with a form of Pd₅Pb₃, in space group C2, lies 8 meV per atom below the crystal."]}, "run_times": {"this_property": ["r²SCAN single point with band energies, 9 runs (16 atoms, 192 k-points): from 16 s (bands at 100 k-points) to 38 s (bands at 704 k-points) on 16 vCPUs (AMD EPYC), summing to 4.4 min.", "BoltzTraP2, band interpolation and Boltzmann transport, 4 runs (16 atoms, 6 bands): from 3 s (100 irreducible k-points) to 16 s (1,910 irreducible k-points) on 4 vCPUs (AMD EPYC), summing to 30 s.", "Together these used 73 vCPU-minutes."]}}